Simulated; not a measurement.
{"film": "amorphous In–Zn oxide (In:Zn = 5:1)", "defect": "one Cl in place of an O", "method": "Plane-wave PAW DFT in our DFT code, at the one k-point (¼, ¼, ¼) and at the film's own fixed lattice. r²SCAN found the structures, with the middle of a smooth cutoff at 330 eV in the searches and then at 540 eV. HSE06, DD-PBE0 and HISS are single points at those structures, at 510 eV. DD-PBE0 has 1/ε∞ = 0.244 of exact exchange, by the film's calculated ε∞, and HISS is a double range-separated hybrid. An even number of electrons was relaxed without spin, and then tested for a lower magnetic state in r²SCAN, but not in the hybrids. \"HSE06, relaxed\" is no single point, but has each structure converged again in HSE06. At each charge DFT relaxed starting structures about the site. Where a first round of those gave a form of the wanted sort, with an even number of electrons, a learned potential proposed more. The lowest form of that sort was taken, which needn't be the lowest in the cell. Where hops were searched, it then settled, step by step, into any lower minimum that it reaches with its charge kept, either over less than 0.2 eV or, if that minimum is no hop away, by a way no higher than its lowest hop. The film wasn't annealed about it. At +1 it's the ion Cl⁻ at the chosen O's site, or within 2.5 Å of it. At −1, r²SCAN searched for a form that traps two further electrons on metals, of which one lies within 4.2 Å of that site or of the ion. Where there is none, or the level (+1/−1) lies over the conduction edge, it's a shallow donor as far as this search shows, and any such trap is at most metastable. Its starts had the ion at or beside its site, so that form and level are for an ion that has had no time to diffuse away. Parting into a neutral vacancy and a distant ion is often lower, and is estimated apart, where both were calculated. That adds the vacancy's formation energy to that of the added ion that is its cell's lowest in r²SCAN, with no interaction or barrier. Charge 0 wasn't searched, since all three traps of one electron that we tested gave it to the band in a larger cell. A hop moves the defect by over 1.5 Å, or changes which anions are bonded to each other. It keeps its charge all the way, and in r²SCAN has a barrier back of at least 0.15 eV. Ways on which the charge leaves for a band weren't aimed at, and don't count. A move of under 2.5 Å counts only if the ion both loses a metal and gains one. Changing places with an O was hardly searched. A hop may only cross the void that it's in, and leaving that can take several times as much, so the lowest doesn't show how mobile it is. Its hops were aimed at places between the film's atoms. Most leave its own site vacant, though an O may move in. Those by way of a second vacancy, which may be far lower, weren't searched. A hop's barrier is r²SCAN's highest saddle over the start, with no zero-point energy or correction for images. Where it has several, those within 0.1 eV of that one were tested too, and some lower ones, as where its prefactor is large. Its rate adds the waiting time over any of them that lengthens the wait by a quarter or more in some method. An untested one may still be the slowest. A rate is along that one way, and counts no time in any minimum but the start. A hop's end may fall further. A single hop may be undone, so these aren't the activation energies of diffusion. Rates are from harmonic transition-state theory with quantum modes and no thermal expansion, times Skodje and Truhlar's tunnelling factor for a parabolic barrier. A prefactor is one saddle's rate divided by exp(−barrier/kT), so it includes the zero-point energy, which the barrier leaves out. Every method's rate has r²SCAN's prefactor, in which any other mode within 15 cm⁻¹ of zero counts as 15. A hop is a site's lowest of its sort in r²SCAN, even where the defect would sooner ionise. A site has no value where none of that sort was converged, and may have none where its search suggests a lower one, so those that have one needn't be typical. Nor has it one in a method in which the hop is shallow, with a filled level at its start or a counted saddle over the conduction edge or within 0.3 eV of it. Of a site's hops that end with the same sort of bonds among anions, only the lowest counts, and none does where a lower way was left unjoined. Two sites that lead to one form and hop count once. Each quantity is over the sites that have it in all the methods shown, if there are at least four, and a method that lacks over a fifth of its sites isn't shown. Any groups are by the metals about the defect's anion at the start.", "film's_making": "The film is modelled by 7 cubic, periodic and stoichiometric cells of 174 atoms, with no surface and no hydrogen of their own. A learned potential cooled each from a melt, at 30 K/ps from 1,900 to 700 K, at no pressure. Most compositions were cooled more slowly, but those like this one then tend to crystallise. 1 more of this film's cells was dropped for beginning to crystallise. r²SCAN relaxed the cells to zero pressure, though a cube keeps a shear stress of about 1 GPa, and aged them: it put a vacancy (neutral, and +2) or a proton at each O, or a hydride beside each metal atom, relaxed, undid that and relaxed again, and kept any form that was over 0.04 eV lower with no O–O or metal–metal bond. A wider search can still find lower ones. A sputtered or ALD film isn't made so, and its structure may differ.", "known_errors": {"hops": "At 14 sites of seven such defects in two compositions, r²SCAN's search was repeated with about twice the starts and paths. Two, of F and Cl in an O's place, found lower starts and hadn't ended. Of the others' 14 lowest barriers, eight stayed within 0.05 eV, and six fell, by 3 to 23%, so a lower hop is often missed. Converged again in cells four times as large, in r²SCAN at the lower cutoff, 13 barriers moved by 0.06 eV (root mean square; 4% of their mean), and one of them by about 20%. Another, which moves 26 atoms, didn't converge there. At the same structures, 94 r²SCAN barriers, none of them O₂'s, differed in VASP by 0.05 eV (root mean square; 4% of their mean), and the oxide ion's by 9%. Against the RPA at the same structures, 131 barriers of F, Cl, N₂ and the oxide ion differed by 8% in r²SCAN, 4% in HSE06, 5% in DD-PBE0 and 14% in HISS (root mean squares, over their mean of 1.3 eV). These defects' prefactors weren't tested, and nor was the harmonic approximation."}, "lab_check": {"hops": "We know of no measured barrier or rate that is surely this defect's, so these values are unchecked."}, "density_g/cm³": 6.63, "sites": "7 in 7 cells, each an O that was chosen at random, apart from its cell's others", "of_which_are_in_a_lower_form_of_their_cell,_to_which_the_defect_led,_and_needn't_be_typical": 1, "sites_at_which_a_hop_was_found,_by_charge": {"+1": 7}, "the barrier of the lowest hop found at charge +1 (Cl moves to another place), in eV": {"sites": 6, "mean": {"r²SCAN": 1.98, "HSE06": 1.97, "DD-PBE0": 1.98, "HISS": 1.99, "HSE06, relaxed": 1.98}, "standard_deviation": {"r²SCAN": 0.7, "HSE06": 0.72, "DD-PBE0": 0.72, "HISS": 0.83, "HSE06, relaxed": 0.71}, "least": {"r²SCAN": 1.07, "HSE06": 1.11, "DD-PBE0": 1.11, "HISS": 1.2, "HSE06, relaxed": 1.15}, "most": {"r²SCAN": 3.0, "HSE06": 3.16, "DD-PBE0": 3.16, "HISS": 3.53, "HSE06, relaxed": 3.16}}, "log10 of the rate per second of the lowest hop found at charge +1 (Cl moves to another place), at 100 °C": {"sites": 6, "mean": {"r²SCAN": -13.8, "HSE06": -13.8, "DD-PBE0": -13.9, "HISS": -14.0, "HSE06, relaxed": -13.9}, "standard_deviation": {"r²SCAN": 9.0, "HSE06": 9.0, "DD-PBE0": 9.0, "HISS": 10.2, "HSE06, relaxed": 8.9}}, "log10 of the rate per second of the lowest hop found at charge +1 (Cl moves to another place), at 250 °C": {"sites": 6, "mean": {"r²SCAN": -6.1, "HSE06": -6.1, "DD-PBE0": -6.1, "HISS": -6.2, "HSE06, relaxed": -6.1}, "standard_deviation": {"r²SCAN": 6.3, "HSE06": 6.3, "DD-PBE0": 6.3, "HISS": 7.1, "HSE06, relaxed": 6.2}}, "log10 of the rate per second of the lowest hop found at charge +1 (Cl moves to another place), at 400 °C": {"sites": 6, "mean": {"r²SCAN": -1.9, "HSE06": -1.8, "DD-PBE0": -1.9, "HISS": -1.9, "HSE06, relaxed": -1.9}, "standard_deviation": {"r²SCAN": 4.8, "HSE06": 4.8, "DD-PBE0": 4.8, "HISS": 5.4, "HSE06, relaxed": 4.7}}}